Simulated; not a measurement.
{"title": "Ge dissolved in Ti₃SiC₂", "series": ["Ge in conducting carbides, between the sites", "Ge in conducting carbides, on a metal's site", "Ge in conducting carbides, on a non-metal's site", "Guests in Ti₃SiC₂, between the sites", "Guests in Ti₃SiC₂, on the C site", "Guests in Ti₃SiC₂, on the Si site", "Guests in Ti₃SiC₂, on the Ti site"], "method": "Plane-wave PAW DFT in our DFT code, in a neutral periodic cell of the ideal crystal, of fixed size, at 0 K, with no zero-point energy or spin–orbit coupling. The learned potential PET-OMat-S 1.0 proposed starting structures, and gives none of the values. r²SCAN relaxed them with quicker settings: a 2×2×2 k-mesh, a smearing of 0.2 eV, coarser grids, larger cores for a host's late metals, and plane waves that fade out around 390 eV. r²SCAN's energies are single points at those structures, on a 6×6×4 mesh (interpolated from a coarser one) with that cutoff at 390 eV and a search for lower electronic and magnetic states, and are extrapolated from a smearing of 0.1 eV to none. PBEsol, RPBE and optB86b-vdW gave single points on the coarse mesh, with spin only where r²SCAN has moments and with those structures stretched to each one's own lattice, and take r²SCAN's correction for the mesh.", "definitions": "A solution energy is that of putting one guest atom in the crystal, and is positive where that costs energy. The guest comes from diamond-cubic Ge. A removed host atom joins its own pure element (hexagonal close-packed Ti; diamond-cubic Si; diamond), so energies for different sites aren't for one equilibrium. A relaxation volume is by how much the defect would swell the crystal at a fixed shape (which the bulk modulus also assumes), from the cell's pressure. The strain energy is roughly what that swelling would take off the solution energy, and hasn't been taken off.", "known_errors": "These solution energies haven't been checked against measurements. In tests, a final mesh 1.6 times as dense moved 9 solution energies by 0.03 eV on average (0.9% of their size, and 0.06 eV at most). Cells of twice the size moved 15 solution energies by 0.05 eV on average (1.4% of their size, and 0.19 eV at most). VASP in our DFT code's place moved 9 solution energies by 0.01 eV on average (0.3% of their size, and 0.03 eV at most).", "host": {"name": "Ti₃SiC₂", "structure": "layered MAX phase", "space_group": "P6_3/mmc (194)", "r²SCAN lattice constants, Å": [3.067, 3.067, 17.681], "r²SCAN bulk modulus, GPa": 193, "supercell": "192 sites, at least 12.27 Å from their images", "formation energy, eV per atom": {"r²SCAN": -0.97, "PBEsol": -0.93, "RPBE": -0.86, "optB86b-vdW": -0.93}, "r²SCAN mean Bader charges, e": {"Ti": 1.62, "Si": -1.04, "C": -1.92}}, "sites": {"on the Ti site": {"solution energy, eV": {"against pure Ti": {"r²SCAN": 4.96, "PBEsol": 4.59, "RPBE": 4.61, "optB86b-vdW": 4.68}}, "agreement": "r²SCAN, PBEsol, RPBE and optB86b-vdW put it from 4.59 to 4.96 eV, a spread of 7% of r²SCAN's value.", "in r²SCAN": {"guest's nearest atoms' distances, Å": {"C": [2.04, 2.04, 2.04]}, "guest's Bader charge, e": 0.96, "guest's Bader volume, Å³": 12.0, "guest's moment, μB": 0.0, "relaxation volume, Å³": 1.3, "those distances in the perfect crystal, Å": {"C": [2.09, 2.09, 2.09], "Si": [2.7, 2.7, 2.7]}, "guest's distance from the site, Å": 0.13, "largest move of a host atom, Å": 0.03, "strain energy of the fixed cell, eV": 0.0, "atoms around the guest (x y z from it, Å)": "C 1.54 0.89 0.99; C -1.55 0.89 0.99; C 0.00 -1.78 0.99; Si 0.00 1.74 -2.18; Si -1.52 -0.88 -2.18; Si 1.54 -0.89 -2.19; Ti 0.00 1.78 2.27; Ti -1.54 -0.89 2.27; Ti 1.54 -0.89 2.28; Ti 3.06 0.00 -0.13; Ti 1.53 -2.65 -0.13; Ti 1.53 2.65 -0.13; Ti -1.53 2.65 -0.13; Ti -1.53 -2.66 -0.13; Ti -3.07 0.00 -0.13", "each Wyckoff site's energy over the lowest, with the quicker settings, eV": [["2a", 1.38], ["4f", 0.0]]}}, "on the Si site": {"solution energy, eV": {"against pure Si": {"r²SCAN": -0.12, "PBEsol": -0.08, "RPBE": -0.07, "optB86b-vdW": -0.13}}, "agreement": "r²SCAN, PBEsol, RPBE and optB86b-vdW put it from -0.13 to -0.07 eV, a spread of 50% of r²SCAN's value.", "in r²SCAN": {"guest's nearest atoms' distances, Å": {"Ti": [2.7, 2.7, 2.71, 2.71, 2.71, 2.71], "Si": [3.09, 3.1, 3.1, 3.1, 3.11, 3.11]}, "guest's Bader charge, e": -1.0, "guest's Bader volume, Å³": 21.2, "guest's moment, μB": 0.0, "relaxation volume, Å³": 1.7, "those distances in the perfect crystal, Å": {"Ti": [2.7, 2.7, 2.7, 2.7, 2.7, 2.7], "Si": [3.07, 3.07, 3.07, 3.07, 3.07, 3.07]}, "guest's distance from the site, Å": 0.01, "largest move of a host atom, Å": 0.04, "strain energy of the fixed cell, eV": 0.0, "atoms around the guest (x y z from it, Å)": "Ti -1.54 0.89 2.04; Ti -1.54 0.89 -2.04; Ti 0.01 -1.78 -2.04; Ti 0.01 -1.78 2.04; Ti 1.55 0.89 2.04; Ti 1.55 0.89 -2.04; Si -1.53 -2.69 0.00; Si 1.57 2.67 0.00; Si -1.56 2.68 0.00; Si -3.10 0.01 0.00; Si 1.55 -2.70 0.00; Si 3.11 0.02 0.00"}}, "on the C site": {"solution energy, eV": {"against pure C": {"r²SCAN": 4.0, "PBEsol": 3.75, "RPBE": 3.83, "optB86b-vdW": 3.79}}, "agreement": "r²SCAN, PBEsol, RPBE and optB86b-vdW put it from 3.75 to 4.00 eV, a spread of 6% of r²SCAN's value.", "in r²SCAN": {"guest's nearest atoms' distances, Å": {"Ti": [2.31, 2.31, 2.31, 2.38, 2.38, 2.38]}, "guest's Bader charge, e": -1.22, "guest's Bader volume, Å³": 17.9, "guest's moment, μB": 0.0, "relaxation volume, Å³": 14.6, "those distances in the perfect crystal, Å": {"Ti": [2.09, 2.09, 2.09, 2.19, 2.19, 2.19]}, "guest's distance from the site, Å": 0.11, "largest move of a host atom, Å": 0.28, "strain energy of the fixed cell, eV": 0.06, "atoms around the guest (x y z from it, Å)": "Ti 1.73 -1.00 -1.16; Ti -1.73 -1.00 -1.16; Ti 0.00 2.00 -1.16; Ti -1.64 0.94 1.45; Ti 1.64 0.95 1.45; Ti 0.00 -1.89 1.45; C 1.54 2.69 0.10; C 3.10 -0.01 0.10; C -3.10 -0.01 0.10; C -1.55 2.69 0.10; C 1.56 -2.68 0.10; C -1.56 -2.68 0.10; C -1.54 -0.89 2.68; C 0.00 1.78 2.68; C 1.55 -0.89 2.68"}}, "added, as an interstitial": {"solution energy, eV": {"r²SCAN": 1.02, "PBEsol": 0.9, "RPBE": 1.07, "optB86b-vdW": 1.1}, "agreement": "r²SCAN, PBEsol, RPBE and optB86b-vdW put it from 0.90 to 1.10 eV, a spread of 20% of r²SCAN's value.", "in r²SCAN": {"form": "The guest is on a site of Si, 0.05 Å from its centre. Empty or shared site: Si (3.1 Å from the guest). An atom of Si (3.3 Å from the guest) lies off the sites, 2.36 Å from an atom of Si. An atom of Si (4.3 Å from the guest) lies off the sites, 2.33 Å from an atom of Si.", "guest's nearest atoms' distances, Å": {"Ti": [2.69, 2.69, 2.73, 2.73, 2.74, 2.74], "Si": [3.0, 3.03, 3.06, 3.13, 3.22, 3.29]}, "guest's Bader charge, e": -0.99, "guest's Bader volume, Å³": 21.7, "guest's moment, μB": 0.0, "relaxation volume, Å³": 10.9, "atoms around the guest (x y z from it, Å)": "Ti 0.01 -1.74 2.05; Ti 0.01 -1.74 -2.05; Ti -1.52 0.94 2.06; Ti -1.52 0.94 -2.06; Ti 1.53 0.97 2.06; Ti 1.53 0.97 -2.06; Si -3.00 0.08 0.00; Si -1.51 -2.63 0.00; Si 1.45 -2.69 0.00; Si -1.58 2.70 0.00; Si 1.28 2.95 0.00; Si 3.02 1.32 0.00", "strain energy of the fixed cell, eV": 0.03}}}, "run_times": ["r²SCAN relaxation of the perfect supercell, in our DFT code (192 atoms): 189 s on 16 vCPUs (AMD EPYC).", "r²SCAN single points at the full cutoff, on the fine mesh with a search for lower electronic states, and on the coarse mesh, in our DFT code (192 atoms): 1,131 s on 32 vCPUs (AMD EPYC).", "single points in PBEsol, RPBE, optB86b-vdW, in our DFT code (192 atoms): 349 s on 8 vCPUs (AMD EPYC).", "relaxations of a reference crystal or molecule in each functional, in our DFT code, 10 runs (2 to 12 atoms): 4 to 38 s each on 8 vCPUs (AMD EPYC).", "a search for single sites' forms with the learned potential PET-OMat-S 1.0, which only proposes structures, 3 runs (192 atoms): 73 to 159 s each on 4 vCPUs (AMD EPYC).", "r²SCAN relaxations of one site, in our DFT code, 3 runs (192 atoms): 216 to 496 s each on 8 vCPUs (AMD EPYC 9755).", "r²SCAN single points at the full cutoff, on the fine mesh with a search for lower electronic states, and on the coarse mesh, in our DFT code, 8 runs (192 to 193 atoms): 50 to 68 s each on one H100.", "single points in PBEsol, RPBE, optB86b-vdW, in our DFT code, 4 runs (192 to 193 atoms): 14 to 46 s each on one H100.", "a search for forms and paths with the learned potential PET-OMat-S 1.0, which only proposes structures, 2 runs (193 atoms): 2,583 to 3,206 s each on 8 vCPUs (AMD EPYC, Intel Xeon).", "a stretch of the search for the lowest path, which is many r²SCAN relaxations and elastic bands, in our DFT code (193 atoms): 1,954 s on one H100."]}